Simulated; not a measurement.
{"property": "local vibrational modes of a defect", "host": "4H-SiC", "formula": "SiC", "defect": "S on a site of C paired with a vacancy of Si", "symbol": "S_C–v_Si", "charge": "-2", "space_group_of_the_host": "P6_3mc", "series": ["Local modes of S on a site of C paired with another defect, in 4H-SiC", "Local modes of S_C–v_Si in 4H-SiC, by charge", "Local modes of S_C–v_Si(-2) across hosts"], "method": "Every value is calculated by DFT, and not measured, in the plane-wave PAW program VASP 6.6.1, and is in the meta-GGA r²SCAN unless it's under another method's name. The cell has 96 sites, on the lattice of r²SCAN in our DFT code, with one mean-value k-point, a cutoff of 500 eV and the PAW files C_GW_new, S_GW and Si. Its charge has a uniform background, and its forces no correction for that. Each run began with a rough one in PBEsol, from neutral atoms, whose mismatch in charge can set off a BRMIX warning there. The form and spin that it starts from were the lowest at this charge in HSE06, in a search of many sites, shapes and spins in our DFT code, on an earlier build, in which this charge is stable for some Fermi levels. That leaves out states whose carrier spreads into the host's bands. Such a search misses a lower form in about 4% of cases. r²SCAN relaxed that start, and moved the light atom (S#1) by ±0.02 Å along three axes. The other force constants began as the perfect supercell's in r²SCAN, with guessed springs for new bonds. Those that a local mode needs were then calculated, by further moves along it, until at least 95% of it lay along calculated moves. That analysis is by our own code. To compare methods, the screened hybrid HSE06 and the GGAs PBEsol and RPBE were each set to relax the defect in that cell, and to move one light atom there along its stiffest axis. All keep that one lattice. Each method's own would change its values. There is no dispersion term, spin–orbit coupling, temperature or zero-point expansion of the lattice.", "lab_check": "For modes of heavier atoms, r²SCAN passed a check against 45 measured lines in semiconductors, with none in an oxide. It found no mode for one. Its harmonic values of the rest were 2.0% off on average and 9% at worst, and its changes between defects in one host were 8% off, with the right sign in 269 of the 270 that were over 3%. HSE06 was about 2% off, and PBEsol and RPBE 3 to 4% too low. Over both H and heavier atoms, 45 isotope shifts were 4.6% off. Most of the measured lines were read in abstracts, reviews and tables, and no mode in a gap of the host's bands was among them.", "known_error": "In 95 defects in oxides, nitrides and other crystals with wide gaps, a cell of about twice this size changed local modes by 0.5% on average and 2.6% at most, but for one that relaxed otherwise. A 2×2×2 k-mesh changed those of about 120 defects by 0.2% on average and 3% at most. Harder PAW files at 950 eV changed 115 defects' modes by 0.5% on average and 7% at most. Moving every atom changed three defects' by at most 0.2%. A mode near a band's edge can count as local in one cell and not in another, and one can be missed if it's weakly localised, above all in a gap, or if it lies mostly on a displaced neighbour. Under 1,000 cm⁻¹ HSE06's values, which come from its forces, are now and then rough. ", "definitions": "A local mode here lies outside the perfect crystal's phonon bands (over 1% above their top, or in a gap and 2.5% clear of them), and has at least 30% of its kinetic energy on the light atoms and their neighbours. The defect's other atoms may have modes of their own, which are given apart, and only where they were calculated and lie over 2% above the bands. The point group is that of the atoms within about 3 Å of the defect, to 0.05 Å. Modes that it makes degenerate are given as one, at their mean, since the cell's shape and its k-points can split them, and can lower the point group too. Wavenumbers are harmonic unless they're called anharmonic, and are for each element's commonest isotope. Whether a mode shows in infrared absorption or Raman scattering isn't calculated. A light atom's force constants and own wavenumbers are with every other atom held, along its three principal axes, and aren't lines of a spectrum. Its quartiles are those of the wavenumbers among which its kinetic energy along that axis is shared once all atoms move. Inside the host's bands these are rough, since they rest mostly on the perfect crystal's force constants, and are no sharp lines. A small v is a vacancy.", "structure_in_r²SCAN": {"shape": "One S lies 0.35 Å from a 4-fold site of C, with 3 Si at 2.17 to 2.19 Å. A 4-fold site of Si is empty, 1.53 Å from the S.", "point_group": "Cs", "atoms_Å": {"S#1": "0.000 0.000 0.000", "Si#2": "0.264 2.076 0.559", "Si#3": "1.931 -0.815 0.562", "Si#4": "0.248 0.140 -2.170"}, "largest_force_left_eV/Å": 0.01}, "electrons_in_r²SCAN": {"net_spin_μB": 0, "least_gap_within_one_spin_at_the_k_point_eV": 1.69, "energies_of_other_net_spins_above_it_unrelaxed_eV": {"2 μB": 1.74}}, "top_of_the_host's_phonon_bands_in_r²SCAN": "956 cm⁻¹, from the force constants of a perfect cell of 160 sites. Those lack the long-range field of the longest longitudinal optical waves, which may lie higher, or in a gap. Without that field a gap among the optical bands can also close, and a mode in it then isn't listed.", "local_modes": "In r²SCAN none was found about S#1, whose motion is shared among the host's own modes, or only weakly localised.", "light_atoms_in_r²SCAN": [{"atom": "S#1", "neighbours_Å": {"Si#2": 2.166, "Si#3": 2.17, "Si#4": 2.188}, "principal_axes": [{"axis": "0.20 0.44 0.88", "force_constant_eV/Å²": 19.1, "own_wavenumber_cm⁻¹": 403, "quartiles_cm⁻¹": [290, 390, 500]}, {"axis": "-0.56 0.79 -0.26", "force_constant_eV/Å²": 18.9, "own_wavenumber_cm⁻¹": 401, "quartiles_cm⁻¹": [260, 390, 500]}, {"axis": "0.80 0.44 -0.40", "force_constant_eV/Å²": 11.4, "own_wavenumber_cm⁻¹": 312, "quartiles_cm⁻¹": [200, 220, 330]}]}], "own_wavenumber_of_S#1_along_its_stiffest_axis": {"by_method_cm⁻¹": {"r²SCAN": 403, "HSE06": 404, "PBEsol": 380, "RPBE": 388}, "methods'_range_as_%_of_their_mean": 6.2}, "bonds_by_method_Å": {"mean from S#1 to Si#2, Si#3 and Si#4": {"r²SCAN": 2.175, "HSE06": 2.175, "PBEsol": 2.194, "RPBE": 2.189}}, "host_crystal": {"primitive_cell_Å": ["3.0779 0.0000 0.0000", "-1.5390 2.6655 0.0000", "0.0000 0.0000 10.0772"], "supercell_matrices": {"96 sites": [[4, 2, 0], [-2, 2, 0], [1, 2, 1]]}}, "run_times": ["r²SCAN relaxation, force constants and local modes, in VASP, in the small cell (95 atoms): 588 s on 16 vCPUs (Intel Xeon).", "HSE06 relaxation and displacements, in VASP, in the small cell (95 atoms): 518 s on 32 vCPUs (AMD EPYC).", "PBEsol relaxation and displacements, in VASP, in the small cell (95 atoms): 123 s on 16 vCPUs (AMD EPYC).", "RPBE relaxation and displacements, in VASP, in the small cell (95 atoms): 167 s on 16 vCPUs (AMD EPYC).", "r²SCAN single point at another spin, in VASP, in the small cell (95 atoms): 118 s on 16 vCPUs (AMD EPYC)."]}